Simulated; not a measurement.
{"reaction": "Ru(Me-amd)2(CO)2 + CH3OH → Ru(Me-amd)(CH3O)(CO)2 + HMe-amd", "what": "Protolysis in the gas: the CH3O of CH3OH takes the place of Me-amd on Ru, and that leaves with its H.", "abbreviations": {"HMe-amd": "N,N'-dimethylacetamidine, C4H10N2", "Me-amd": "N,N'-dimethylacetamidinate, C4H9N2"}, "about": "One reaction of two uncharged molecules in the gas. The first is a precursor for atomic layer or chemical vapour deposition, a fragment of one or the product of its earlier exchanges, and the other a co-reactant, etchant, by-product or radical that it may meet. Such reactions run where doses overlap, and are only analogues of those on a surface. The reaction was listed by rule, so the same pair may react faster in another way, and its molecules may never have been made. Each is taken as a monomer, though some, such as BH3 and many of Al's, dimerise. Formulas show which atoms are joined, and no multiple bonds.", "method": {"program": "PySCF 2.15.1, in Gaussian basis sets with density fitting. Elements beyond Kr have scalar-relativistic core potentials, and lighter ones no relativity.", "search": "The learned potential OrbMol-v2 searched each molecule's shapes, conformers and spins. It sought the path from random guesses with the bonds half made, and by drawing the free molecules together, and followed each saddle down on both sides. Isomers of one complex are taken to interconvert freely.", "structures": "The lowest few forms of each molecule and the lowest path's saddles were relaxed in ωB97X-D3(BJ), in def2-TZVP with def2-SVP on C and H. So were that path's intermediates, and the reactants' complex and the deepest one where the potential binds them by over 34 kJ/mol, in one whole spin. That functional also gave the harmonic vibrations (by finite differences), the dipoles, the Mayer bond orders and the Hirshfeld charges, whose free atoms are spherical, spin-restricted Hartree–Fock ones. A structure that is marked as repeated is ωB97X-V's instead, as are its vibrations.", "energies": "Single points on those structures in def2-TZVPD, with no counterpoise correction. ωB97M-V is the main method, and each molecule has the spin that is lowest in it. Open shells are unrestricted, and so is a singlet saddle, pair's complex or molecule with a partly filled d shell, where ωB97X-D3(BJ) finds that lower. Those states were tested for stability only in that functional, from which the others start. The d⁰ molecules of Cr, Ru and Os were tested too, unless a doubt says otherwise, but are taken as open shells only where all four functionals prefer that by 8 kJ/mol or more, since exact exchange favours it. Other singlet molecules are restricted and untested. r²SCAN has no exact exchange, and usually puts barriers too low. Spin–orbit coupling is left out, but for the levels of free O, OH and halogen atoms, which are from separate first-order PBE0 runs in our DFT code.", "thermal_terms": "Ideal gases at 1 bar, of rigid rotors with unscaled harmonic vibrations, each in one conformer. The entropy of modes under about 100 cm⁻¹ is damped by Grimme's formula. All the methods share these terms.", "rates": "Transition-state theory from the free reactants over each saddle, with Eckart's tunnelling. That is in series with their meeting, as hard spheres 5 Å across, and with the products' parting, by detailed balance with such a meeting (or for a single product, with its falling apart at kT/h). They're forward rates, in the limit of high pressure, with any complex in a steady state. An error of 10 kJ/mol changes one eightfold at 300 °C. The shared entropies' error can be tenfold too, and isn't in the spread."}, "known_errors": ["Against measurements on small molecules, ωB97M-V missed three of our five marks. Its reaction enthalpies are off by 7 kJ/mol on average (8%) in 27 cases with no transition metal, which passed, and by 20 (24%) in 14 with one, which missed. Its 16 rates of abstraction are off threefold on average, which passed. Its 12 other rates are off twentyfold, and their changes between like cases by 106%, which missed. The worst are its only two of transition metals: Ti(NMe2)4 with NH3 is ten million times too slow, for no known reason, and Fe(CO)4 with H2, which changes spin, 20,000 times too fast. Its 20 activation energies are off by 7 kJ/mol (42%), which missed. In that order CCSD(T), which lacks that Ti case, is off by 6%, 16%, elevenfold, eightfold and 21%. Four more cases have no calculated rate. Nearly all the rates are of silanes and germanes, and none is of Mo, W, Ru, Rh or Ir, nor of an exchange between centres, a silylation, an addition to an oxo or a transfer of O.", "In 47 random cases with a rate, most of them small, a separate search from other random starts gave one over ten times higher in 1 (2%), by 300,000 times, and over ten times lower in 2.", "DFT refines only the potential's lowest saddle for a stage, unless that fails. "], "molecules": {"Ru(Me-amd)2(CO)2": {"spin": "singlet", "reacting_bonds": ["Ru–N 2.09 Å, order 0.52; summed over that group's 2 donor atoms, 1.02"], "charges_e": ["Ru +0.42"], "dipole_D": 4.55, "symmetry_number": 2}, "CH3OH": {"spin": "singlet", "reacting_bonds": ["H–O 0.96 Å, order 0.98"], "dipole_D": 1.78, "symmetry_number": 1}, "Ru(Me-amd)(CH3O)(CO)2": {"repeated": "So it was repeated in ωB97X-V, which gave any structure and vibrations here. ", "spin": "singlet", "reacting_bonds": ["Ru–O 1.94 Å, order 0.78"], "charges_e": ["Ru +0.47"], "dipole_D": 3.77, "symmetry_number": 1}, "HMe-amd": {"spin": "singlet", "reacting_bonds": ["H–N 1.00 Å, order 0.97"], "dipole_D": 2.53, "symmetry_number": 1}}, "reaction_enthalpy_at_298_K_kJ_mol": {"ωB97M-V": 115.3, "PW6B95-D3(BJ)": 109.3, "PBE0-D3(BJ)": 109.6, "r²SCAN-D4": 93.1, "range": "22.2 kJ/mol, 21% of their mean size", "signs": "agree"}, "of_which_zero_point_kJ_mol": 0.9, "reaction_entropy_at_298_K_J_mol_K": 31.8, "ωB97M-V_reaction_free_energy_at_1_bar_kJ_mol": {"100 °C": 102.4, "200 °C": 97.6, "300 °C": 92.6, "400 °C": 87.3}, "paths": [{"whole_spin": "singlet", "tries": 88, "path": "The lowest found. A lower one may exist.", "stages": [{"saddle_between": "the reactants' complex and the products' complex, by descents on the potential, whose saddle is like this one", "imaginary_mode_cm-1": "126i", "enthalpy_over_the_free_reactants_at_298_K_kJ_mol": {"ωB97M-V": 29.5, "PW6B95-D3(BJ)": 34.3, "PBE0-D3(BJ)": 28.7, "r²SCAN-D4": 17.4, "range": "16.9 kJ/mol, 62% of their mean size", "signs": "agree"}, "of_which_zero_point_kJ_mol": 6.9, "entropy_at_298_K_J_mol_K": -184.9, "parting": ["Ru–N 2.08 Å, order 0.50; summed over that group's 2 donor atoms, 0.71", "H–O 1.00 Å, order 0.89"], "forming": ["Ru–O 2.83 Å, order 0.13", "H–N 1.66 Å, order 0.08"], "charge_on_the_first_reactants_atoms_e": 0.07, "structure_Å": "Ru 0.00 0.00 0.00; C -2.15 2.21 2.70; H -2.27 3.11 2.07; H -3.15 1.75 2.80; H -1.85 2.56 3.71; N -1.18 1.33 2.09; C -0.89 0.18 2.66; C -1.46 -0.19 4.02; H -1.17 0.57 4.77; H -1.13 -1.17 4.37; H -2.56 -0.19 3.96; N -0.12 -0.65 1.97; C 0.37 -1.91 2.48; H -0.36 -2.73 2.38; H 1.27 -2.20 1.91; H 0.68 -1.85 3.54; C -3.29 -0.21 0.21; H -3.70 0.74 0.58; H -4.05 -0.70 -0.42; H -3.11 -0.85 1.08; N -2.04 -0.05 -0.49; C -1.85 0.77 -1.52; C -2.93 1.58 -2.18; H -2.93 2.60 -1.75; H -2.75 1.68 -3.26; H -3.92 1.14 -2.01; N -0.57 0.83 -1.83; C 0.02 1.81 -2.70; H -0.59 1.98 -3.60; H 0.17 2.78 -2.18; H 1.01 1.46 -3.03; C 1.84 0.38 0.11; O 2.96 0.63 0.14; C 0.34 -1.62 -0.70; O 0.53 -2.66 -1.15; C 1.29 3.44 1.02; H 2.09 3.63 0.29; H 0.99 4.41 1.45; H 1.71 2.82 1.83; O 0.21 2.80 0.37; H -0.32 2.31 1.07"}], "lowest_complexes_found": [{"what": "the products' complex", "enthalpy_over_the_free_reactants_at_298_K_kJ_mol": {"ωB97M-V": -53.0, "PW6B95-D3(BJ)": -42.8, "PBE0-D3(BJ)": -48.5, "r²SCAN-D4": -61.6, "range": "18.8 kJ/mol, 37% of their mean size", "signs": "agree"}, "entropy_at_298_K_J_mol_K": -196.9, "parting": ["Ru–N 2.15 Å, order 0.40; summed over that group's 2 donor atoms, 0.43", "H–O 1.57 Å, order 0.20"], "forming": ["Ru–O 2.09 Å, order 0.55", "H–N 1.06 Å, order 0.83"], "charge_on_the_first_reactants_atoms_e": 0.21}, {"what": "the reactants' complex", "enthalpy_over_the_free_reactants_at_298_K_kJ_mol": {"ωB97M-V": -27.6, "PW6B95-D3(BJ)": -23.9, "PBE0-D3(BJ)": -27.5, "r²SCAN-D4": -29.0, "range": "5.1 kJ/mol, 19% of their mean size", "signs": "agree"}, "entropy_at_298_K_J_mol_K": -159.3, "parting": ["Ru–N 2.09 Å, order 0.48; summed over that group's 2 donor atoms, 0.92", "H–O 0.98 Å, order 0.91"], "forming": ["Ru–O 4.16 Å, order 0.00", "H–N 2.03 Å, order 0.00"], "charge_on_the_first_reactants_atoms_e": 0.04}]}], "rates": {"°C": [100, 200, 300, 400], "log10_rate_constant_cm3_per_molecule_and_s": {"ωB97M-V": [-23.9, -20.3, -18.4, -17.7], "PW6B95-D3(BJ)": [-23.1, -19.9, -18.7, -18.1], "PBE0-D3(BJ)": [-23.1, -19.7, -18.3, -17.7], "r²SCAN-D4": [-20.8, -18.1, -17.2, -16.8], "range": [3.1, 2.2, 1.5, 1.3]}, "ωB97M-V_log10_chance_per_collision": [-14.5, -11.0, -9.1, -8.5], "ωB97M-V_limited_at_300_°C_by": "a saddle", "ωB97M-V_tunnelling_factor_at_the_highest_saddle": [1.0, 1.0, 1.0, 1.0]}, "run_times": ["search over shapes, conformers and spins, with the learned potential OrbMol-v2, 2 runs (25 to 35 atoms): 111 to 506 s each on 16 vCPUs (AMD EPYC, Intel Xeon).", "ωB97X-D3(BJ) relaxations and vibrations, and single points in four functionals, in PySCF (35 atoms): 7,007 s on 32 vCPUs (AMD EPYC).", "search over shapes, conformers and spins, with the learned potential OrbMol-v2, 2 runs (6 to 16 atoms): 12 to 56 s each on 4 vCPUs (AMD EPYC).", "ωB97X-D3(BJ) relaxations and vibrations, and single points in four functionals, in PySCF (6 atoms): 31 s on 4 vCPUs (AMD EPYC).", "ωB97X-D3(BJ) relaxations and vibrations, and single points in four functionals, in PySCF (25 atoms): 6,347 s on 16 vCPUs (AMD EPYC).", "ωB97X-D3(BJ) relaxations and vibrations, and single points in four functionals, in PySCF (16 atoms): 518 s on 8 vCPUs (Intel Xeon).", "search for a reaction's path, with the learned potential OrbMol-v2 (41 atoms): 2,469 s on 16 vCPUs (AMD EPYC).", "ωB97X-D3(BJ) saddle search and vibrations, and single points in four functionals, in PySCF (41 atoms): 7,406 s on 32 vCPUs (AMD EPYC).", "ωB97X-D3(BJ) relaxation of a complex, its vibrations, and single points in four functionals, in PySCF, 2 runs (41 atoms): 8,795 to 9,879 s each on 32 vCPUs (AMD EPYC).", "ωB97X-V relaxations and vibrations, and single points in four functionals, in PySCF (25 atoms): 5,270 s on 32 vCPUs (AMD EPYC)."]}